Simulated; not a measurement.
{"formula": "Sr6Ta2O11", "space_group": "P1", "property": "surface energy and band edges", "of": {"face": "(1 1 1)", "terminations": ["O, with Sr at 0.30 Å beneath it as cut", "SrO, with SrO at 0.46 Å and TaO3 at 0.62 Å beneath it as cut"]}, "method": {"name": "r²SCAN on a slab", "program": "dft"}, "notes": ["The cut parts a slightly buckled plane of atoms, and a face that ends in the whole plane can have very different values.", "The cut breaks 17.5 Sr–O (2.40 to 2.67 Å) and 2.6 Ta–O (1.99 to 2.00 Å) bonds per nm², for the two new faces together.", "The slab's two sides differ, so its energy and stress are their means, and any pair of numbers is in the order of the terminations.", "The slab is bare and stoichiometric. A learned potential (PET-OMat) chose its cut.", "The values leave out spin–orbit coupling.", "The remaining notes are on the crystal's structure and ground state.", "In a wide-gap oxide of Ti, V, Nb, Ta, Mo or W, the gap in r²SCAN is typically 0 to 15% below the measured edge of absorption, by our tests."], "caution": "Some of these results are doubtful; see the notes after them.", "values": {"mean_surface_energy_J_per_m2": null, "ionisation_energy_eV": null, "electron_affinity_eV": null}, "structure": {"cell": {"a": 5.954, "b": 5.966, "c": 19.298, "alpha": 81.73, "beta": 82.44, "gamma": 60.07}, "sites": [["Sr", "1a", 0, 0, 0], ["Sr", "1a", 0.0256, 0.0806, 0.8167], ["Sr", "1a", 0.1771, 0.2619, 0.4031], ["Sr", "1a", 0.227, 0.3584, 0.2198], ["Sr", "1a", 0.3083, 0.3153, 0.031], ["Sr", "1a", 0.3883, 0.4431, 0.6894], ["Sr", "1a", 0.4731, 0.588, 0.5004], ["Sr", "1a", 0.5251, 0.634, 0.318], ["Sr", "1a", 0.6629, 0.7177, 0.9021], ["Sr", "1a", 0.6915, 0.7953, 0.7196], ["Sr", "1a", 0.8275, 0.8898, 0.53], ["Sr", "1a", 0.8763, 0.0434, 0.1891], ["Ta", "1a", 0.0281, 0.2448, 0.6099], ["Ta", "1a", 0.3413, 0.3997, 0.8602], ["Ta", "1a", 0.6735, 0.6795, 0.1099], ["Ta", "1a", 0.8482, 0.9567, 0.3596], ["O", "1a", 0.004, 0.6796, 0.1099], ["O", "1a", 0.0535, 0.5185, 0.796], ["O", "1a", 0.0815, 0.0699, 0.2971], ["O", "1a", 0.0965, 0.6712, 0.9241], ["O", "1a", 0.1481, 0.7036, 0.4169], ["O", "1a", 0.1602, 0.061, 0.5296], ["O", "1a", 0.1858, 0.4721, 0.5815], ["O", "1a", 0.2167, 0.1076, 0.6906], ["O", "1a", 0.2324, 0.1551, 0.9129], ["O", "1a", 0.4445, 0.6447, 0.8031], ["O", "1a", 0.4839, 0.8052, 0.0295], ["O", "1a", 0.5164, 0.0378, 0.1381], ["O", "1a", 0.5402, 0.5542, 0.1903], ["O", "1a", 0.5434, 0.2004, 0.3057], ["O", "1a", 0.5893, 0.1205, 0.7991], ["O", "1a", 0.6265, 0.2902, 0.925], ["O", "1a", 0.6256, 0.8415, 0.4226], ["O", "1a", 0.6985, 0.5753, 0.6103], ["O", "1a", 0.7523, 0.239, 0.4221], ["O", "1a", 0.8009, 0.0872, 0.6374], ["O", "1a", 0.8986, 0.3212, 0.0817], ["O", "1a", 0.9287, 0.6892, 0.2947]], "relaxed_in": "r²SCAN", "starting_structure": "a guess, made by putting other elements into another crystal's structure, and relaxing or resizing it with learned potentials", "slab": {"atoms": 114, "thickness_A": 15.4, "surface_cell": {"a": 5.97, "b": 19.36, "gamma": 98.2}}}, "ground_state": {"method": "r²SCAN", "program": "dft", "energy_above_hull_meV_per_atom": 0, "magnetic_order": "none"}, "notes_on_the_results": {"notes": ["As cut, the slab has an electric field inside, from a polar cut or from charge that passes between its sides, and it wasn't relaxed. Another termination of this face needn't have one. Such a field tilts a slab's levels, and makes its energy depend on its thickness. So its figures are unreliable, and none is given as a value."], "on_the_method": {"known_error": "None applies, since it gives no value."}}, "run_times": {"this_property": ["The learned potential PET-OMat, first guess at the structure, which DFT may not use (38 atoms): 19 s on 4 vCPUs (AMD EPYC).", "The learned potential PET-OMat, screening and relaxations of candidate slabs, 7 runs: from 2.2 min (at most 128 atoms, 1 face) to 11 min (at most 128 atoms, 16 faces) on 16 vCPUs, summing to 37 min.", "r²SCAN single point, 32 runs: from 14 s (38 atoms, 40 k-points) to 8.6 min (38 atoms, 480 k-points) on 16 vCPUs, summing to 1.8 h.", "r²SCAN single point, 2 runs (190 atoms, 30 k-points, cell with vacuum): 12 to 14 min each on 32 vCPUs (Intel Xeon).", "r²SCAN single point with band energies, 2 runs (38 atoms, 16 k-points, bands at 1 k-point): 7 to 19 s each on 16 vCPUs.", "HSE06 single point with band energies (38 atoms, 16 k-points, bands at 3 k-points): 2.5 min on 32 vCPUs (Intel Xeon).", "Together these used 54 vCPU-hours.", "These runs were for 11 cuts of its faces together."]}}